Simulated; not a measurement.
{"material": "Fm-3m NdN(100) on Pmc2₁ AlGaN₂(010) [wurtzite (10-10)]", "family": "junctions of semiconductors and insulators", "design": {"substrate": "AlGaN2", "film": "NdN", "fit": 1}, "method": "One abrupt interface between two stoichiometric slabs in vacuum, at 0 K, with the film strained to the substrate. Indices are on the axes of each space group's standard setting. Each crystal was relaxed beforehand in r²SCAN+rVV10 in VASP. The learned potential PET-MAD ranked its faces and endings, and with D3 chose the arrangement, and but for magnetic metals and some other magnets set the film's thinning and inner displacements and each slab's far face, which DFT holds as they are. r²SCAN+rVV10 in our DFT code (PAW, 480 eV, dipole correction) relaxed up to 6 Å on each side of the interface, and the same atoms of each slab alone, for up to three pairs of endings. The values are those of the pair with the highest work of separation less the cost of its two cuts, which is the potential's less what the bare slabs gain in DFT. Band edges are those of the unstrained bulk crystals in HSE06, plus any spin–orbit shift from r²SCAN in VASP, lined up by the atoms' potentials in each slab's middle, and followed to the interface along any field there.", "check_against_measurements": {"summary": "The valence offsets were compared with published measurements on 103 pairs, whatever face was measured, and the conduction offsets on 40, many of them derived from measured gaps. They were 0.91 and 0.93 eV off (root mean square). Half of the valence offsets were within 0.38 eV, but 19 missed by over 1 eV, and the worst by 3.9 eV. Sorted afterwards, those with a face that is said to be made neutral by a partly filled plane, or with a warning of a field, did no better than predicting no change, and those with a gap of over 6 eV were about 1.2 eV off. The work and the dipole are unchecked. About a fifth of the library was added after this comparison: most of its magnets, ordered alloys and semimetals, every crystal of over 24 atoms, and those with Pr, Nd or a noble gas.", "properties": {"valence offset": {"bar": "missed, with a mean error in a change of 0.92 eV, against a bar of 0.35 and 1.76 for predicting no change", "least_change_taken_as_resolved": "0.95 eV"}, "conduction offset": {"bar": "missed, with a mean error in a change of 0.70 eV, against a bar of 0.35 and 1.42 for predicting no change", "least_change_taken_as_resolved": "0.95 eV"}}}, "warnings": ["Under this face, AlGaN₂'s ordered cell has planes with unlike shares of Ga and Al, where a random alloy's are alike. So its bare levels and the values belong to this ordering and ending, and needn't be the alloy's.", "The 4f electrons of Nd are held in the core, as for a trivalent atom, by pslibrary's PAW files with an added f projector that was set by agreement with VASP.", "AlGaN₂ is a small ordered cell, which stands for a crystal whose mixed atoms are usually disordered. Its gap and band edges may differ from a random one's by a few tenths of an eV.", "In real NdN, 4f levels can lie inside this gap, which may then be narrower, and neither code has them.", "Nothing tests how far the two crystals would react in time, or whether this interface could be grown. Other faces, endings or oxygen contents can give very different values."], "substrate": {"formula": "AlGaN2", "space_group": "Pmc2_1", "lattice_lengths_A": [3.141, 5.435, 5.088], "face": "(010)", "cells_in_the_ending": 1, "outer_planes_before_relaxing": "GaN, AlN at 0.9 Å, AlN at 2.7 Å", "on_the_relaxed_bare_face": "each element's outermost atom lies at a depth of 0.0 Å for N, 0.2 Å for Ga and 0.8 Å for Al", "hse06_gap_eV": 4.39, "r2scan_rvv10_gap_without_spin_orbit_coupling_eV": 3.55, "spin_orbit_coupling_included": true, "bare_ionisation_energy_eV": 6.84, "bare_electron_affinity_eV": 2.45}, "film": {"formula": "NdN", "space_group": "Fm-3m", "lattice_lengths_A": [5.144, 5.144, 5.144], "face": "(100)", "cells_in_the_ending": 1, "outer_planes_before_relaxing": "NdN, NdN at 2.6 Å", "on_the_relaxed_bare_face": "each element's outermost atom lies at a depth of 0.0 Å for Nd and 0.1 Å for N", "note": "The lattice lengths are the unstrained crystal's, and the bare levels the strained film's.", "hse06_gap_eV": 0.5, "r2scan_rvv10_gap_without_spin_orbit_coupling_eV": 0.09, "spin_orbit_coupling_included": true, "bare_ionisation_energy_eV": 3.67, "bare_electron_affinity_eV": 3.17}, "fit": "6 cells of NdN(100) on 5 of AlGaN₂(010), with [001] along [001], in 79.9 Å² and 268 atoms; the film is strained by +1.8% and −1.1% in the plane and +0.1% along its normal", "values": {"valence_offset_eV": 1.4, "conduction_offset_eV": -2.49, "work_of_separation_J_per_m2": 1.33, "shortest_distance_across_A": 2.02, "interface_dipole_eV": -1.77, "alignment": "straddling (type I), with the lower conduction edge in NdN and the higher valence edge in NdN"}, "standard_errors": {}, "definitions": {"valence_offset_eV": "The film's valence edge less the substrate's.", "conduction_offset_eV": "The film's conduction edge less the substrate's.", "work_of_separation_J_per_m2": "The energy to part the interface into two relaxed slabs, with the film still strained.", "shortest_distance_across_A": "The shortest distance between an atom of the substrate and one of the film.", "interface_dipole_eV": "How far joining raises the film's levels against the substrate's, from where a common vacuum level puts them."}, "search": ["the learned potential PET-MAD, with D3's dispersion, relaxed 32 placings, and has a work of separation of 1.51 J/m² for this one", "AlGaN₂ ends, before relaxing and in one cell of its face, in GaN, AlN at 0.9 Å, AlN at 2.7 Å", "NdN ends, before relaxing and in one cell of its face, in NdN, NdN at 2.6 Å", "AlGaN₂'s indices are on its ordered cell's axes, and its (010) is the (10-10) face of its parent wurtzite", "the potential has no spin, and was given La in place of Nd"], "other_endings": [], "bonding": "shortest distance across 2.02 Å (N–Ga, the film's atom first); contacts within 1.17 times their covalent radii and 0.7 Å of both atoms' shortest: N–Ga 3.8 per nm² at 2.02–2.12 Å, Nd–N 5.0 per nm² at 2.46–3.02 Å, Nd–Ga 2.5 per nm² at 3.07–3.09 Å, Nd–Al 1.3 per nm² at 3.19 Å", "structure": {"cell_A": [[0.0, 5.088, 0.0], [-15.707, 0.0, 0.0], [0.0, 0.0, 57.6]], "symbols": "Ga N Al N N Al N Ga Ga N Al N N Al N Ga Ga N Al N N Al N Ga Ga N Al N N Al N Ga Ga N Al N N Al N Ga Ga N Al N N Al N Ga Ga N Al N N Al N Ga Ga N Al N N Al N Ga Ga N Al N N Al N Ga Ga N Al N N Al N Ga Ga N Al N N Al N Ga Ga N Al N N Al N Ga Ga N Al N N Al N Ga Ga N Al N N Al N Ga Ga N Al N N Al N Ga Ga N Al N N Al N Ga Ga N Al N N Al N Ga Ga N Al N N Al N Ga Ga N Al N N Al N Ga Ga N Al N N Al N Ga Nd N Nd N Nd N Nd N Nd N Nd N Nd N Nd N Nd N Nd N Nd N Nd N Nd N Nd N Nd N Nd N Nd N Nd N Nd N Nd N Nd N Nd N Nd N Nd N Nd N Nd N Nd N Nd N Nd N Nd N Nd N Nd N Nd N Nd N Nd N Nd N Nd N Nd N Nd N Nd N Nd N Nd N Nd N Nd N Nd N Nd N Nd N Nd N Nd N Nd N Nd N Nd N Nd N Nd N", "substrate_atoms": 160, "positions_from_the_learned_potential_A": [[-12.57, 0.17, 7.41], [-12.57, 1.96, 7.19], [-10.99, 2.53, 7.96], [-10.99, 4.42, 8.06], [-11.0, 1.89, 9.8], [-11.0, 0.01, 9.88], [-12.57, 4.5, 10.71], [-12.57, 2.53, 10.73], [-12.57, 0.0, 12.56], [-12.57, 1.96, 12.59], [-11.0, 2.54, 13.47], [-11.0, 4.43, 13.5], [-11.0, 1.89, 15.23], [-11.0, 0.0, 15.27], [-12.57, 4.51, 16.14], [-12.57, 2.55, 16.17], [-12.57, 0.0, 18.0], [-12.57, 1.96, 18.03], [-11.0, 2.54, 18.9], [-11.0, 4.43, 18.94], [-11.0, 1.89, 20.67], [-11.0, 0.0, 20.7], [-12.57, 4.51, 21.58], [-12.57, 2.55, 21.6], [-12.61, 5.09, 23.43], [-12.61, 1.96, 23.47], [-11.03, 2.55, 24.23], [-11.0, 4.43, 24.29], [-11.02, 1.87, 25.99], [-11.02, 5.07, 26.03], [-12.5, 4.53, 27.0], [-12.41, 2.61, 27.12], [-9.42, 0.17, 7.41], [-9.42, 1.96, 7.19], [-7.85, 2.53, 7.96], [-7.85, 4.42, 8.06], [-7.85, 1.89, 9.8], [-7.85, 0.01, 9.88], [-9.42, 4.5, 10.71], [-9.42, 2.53, 10.73], [-9.42, 0.0, 12.56], [-9.42, 1.96, 12.59], [-7.85, 2.54, 13.47], [-7.85, 4.43, 13.5], [-7.85, 1.89, 15.23], [-7.85, 0.0, 15.27], [-9.42, 4.51, 16.14], [-9.42, 2.55, 16.17], [-9.42, 0.0, 18.0], [-9.42, 1.96, 18.03], [-7.85, 2.54, 18.9], [-7.85, 4.43, 18.94], [-7.85, 1.89, 20.67], [-7.85, 0.0, 20.7], [-9.42, 4.51, 21.58], [-9.42, 2.55, 21.6], [-9.41, 5.09, 23.42], [-9.41, 1.96, 23.47], [-7.82, 2.55, 24.32], [-7.86, 4.44, 24.39], [-7.81, 1.9, 26.16], [-7.86, 5.08, 26.2], [-9.49, 4.49, 26.95], [-9.47, 2.69, 26.56], [-6.28, 0.17, 7.41], [-6.28, 1.96, 7.19], [-4.71, 2.53, 7.96], [-4.71, 4.42, 8.06], [-4.71, 1.89, 9.8], [-4.71, 0.01, 9.88], [-6.28, 4.5, 10.71], [-6.28, 2.53, 10.73], [-6.28, 0.0, 12.56], [-6.28, 1.96, 12.59], [-4.71, 2.54, 13.47], [-4.71, 4.43, 13.5], [-4.71, 1.89, 15.23], [-4.71, 0.0, 15.27], [-6.28, 4.51, 16.14], [-6.28, 2.55, 16.17], [-6.28, 0.0, 18.0], [-6.28, 1.96, 18.03], [-4.71, 2.54, 18.9], [-4.71, 4.43, 18.94], [-4.71, 1.89, 20.67], [-4.71, 0.0, 20.7], [-6.28, 4.51, 21.58], [-6.28, 2.55, 21.6], [-6.29, 5.08, 23.44], [-6.28, 1.95, 23.46], [-4.74, 2.55, 24.31], [-4.71, 4.44, 24.38], [-4.75, 1.9, 26.15], [-4.71, 5.08, 26.18], [-6.28, 4.54, 27.01], [-6.27, 2.62, 27.2], [-3.14, 0.17, 7.41], [-3.14, 1.96, 7.19], [-1.57, 2.53, 7.96], [-1.57, 4.42, 8.06], [-1.57, 1.89, 9.8], [-1.57, 0.01, 9.88], [-3.14, 4.5, 10.71], [-3.14, 2.53, 10.73], [-3.14, 0.0, 12.56], [-3.14, 1.96, 12.59], [-1.57, 2.54, 13.47], [-1.57, 4.43, 13.5], [-1.57, 1.89, 15.23], [-1.57, 0.0, 15.27], [-3.14, 4.51, 16.14], [-3.14, 2.55, 16.17], [-3.14, 0.0, 18.0], [-3.14, 1.96, 18.03], [-1.57, 2.54, 18.9], [-1.57, 4.43, 18.94], [-1.57, 1.89, 20.67], [-1.57, 0.0, 20.7], [-3.14, 4.51, 21.58], [-3.14, 2.55, 21.6], [-3.15, 5.09, 23.42], [-3.15, 1.96, 23.47], [-1.53, 2.55, 24.24], [-1.56, 4.43, 24.29], [-1.54, 1.87, 26.0], [-1.55, 5.07, 26.05], [-3.09, 4.49, 26.95], [-3.1, 2.7, 26.55], [-0.0, 0.17, 7.41], [-15.71, 1.96, 7.19], [-14.14, 2.53, 7.96], [-14.14, 4.42, 8.06], [-14.14, 1.89, 9.8], [-14.14, 0.01, 9.88], [-0.0, 4.5, 10.71], [-0.0, 2.53, 10.73], [0.0, 0.0, 12.56], [0.0, 1.96, 12.59], [-14.14, 2.54, 13.47], [-14.14, 4.43, 13.5], [-14.14, 1.89, 15.23], [-14.14, 0.0, 15.27], [0.0, 4.51, 16.14], [0.0, 2.55, 16.17], [0.0, 0.0, 18.0], [0.0, 1.96, 18.03], [-14.14, 2.54, 18.9], [-14.14, 4.43, 18.94], [-14.14, 1.89, 20.67], [-14.14, 0.0, 20.7], [0.0, 4.51, 21.58], [0.0, 2.55, 21.6], [-15.67, 5.08, 23.43], [-15.66, 1.96, 23.47], [-14.13, 2.56, 24.45], [-14.13, 4.46, 24.44], [-14.13, 1.93, 26.34], [-14.13, 0.0, 26.28], [-0.06, 4.52, 26.98], [-0.15, 2.61, 27.13], [-0.99, 4.96, 50.41], [-0.99, 2.42, 50.29], [-0.99, 2.42, 47.82], [-0.99, 4.96, 47.92], [-0.99, 4.96, 45.16], [-0.99, 2.42, 45.16], [-0.99, 2.42, 42.59], [-0.99, 4.96, 42.59], [-0.99, 4.96, 40.01], [-0.99, 2.42, 40.01], [-0.99, 2.42, 37.44], [-0.99, 4.96, 37.44], [-0.99, 4.96, 34.87], [-0.99, 2.42, 34.87], [-0.97, 2.41, 32.26], [-1.0, 4.94, 32.34], [-0.94, 4.93, 29.24], [-0.83, 2.34, 29.07], [-6.22, 4.96, 50.41], [-6.22, 2.42, 50.29], [-6.22, 2.42, 47.82], [-6.23, 4.96, 47.92], [-6.23, 4.96, 45.16], [-6.23, 2.42, 45.16], [-6.23, 2.42, 42.59], [-6.23, 4.96, 42.59], [-6.23, 4.96, 40.01], [-6.23, 2.42, 40.01], [-6.23, 2.42, 37.44], [-6.23, 4.96, 37.44], [-6.23, 4.96, 34.87], [-6.23, 2.42, 34.87], [-6.22, 2.41, 32.26], [-6.23, 4.94, 32.32], [-6.22, 4.97, 29.45], [-6.26, 2.38, 29.18], [-3.61, 2.42, 50.41], [-3.6, 4.96, 50.29], [-3.61, 4.96, 47.82], [-3.61, 2.42, 47.92], [-3.61, 2.42, 45.16], [-3.61, 4.96, 45.16], [-3.61, 4.96, 42.59], [-3.61, 2.42, 42.59], [-3.61, 2.42, 40.01], [-3.61, 4.96, 40.01], [-3.61, 4.96, 37.44], [-3.61, 2.42, 37.44], [-3.61, 2.42, 34.87], [-3.61, 4.96, 34.87], [-3.59, 4.97, 32.21], [-3.58, 2.45, 32.07], [-3.6, 2.41, 29.59], [-3.76, 0.05, 29.89], [-11.46, 4.96, 50.41], [-11.46, 2.42, 50.29], [-11.46, 2.42, 47.82], [-11.46, 4.96, 47.92], [-11.46, 4.96, 45.16], [-11.46, 2.42, 45.16], [-11.46, 2.42, 42.59], [-11.46, 4.96, 42.59], [-11.46, 4.96, 40.01], [-11.46, 2.42, 40.01], [-11.46, 2.42, 37.44], [-11.46, 4.96, 37.44], [-11.46, 4.96, 34.87], [-11.46, 2.42, 34.87], [-11.47, 2.4, 32.24], [-11.46, 4.93, 32.31], [-11.42, 4.93, 29.2], [-11.69, 2.34, 29.07], [-8.84, 2.42, 50.41], [-8.84, 4.96, 50.29], [-8.84, 4.96, 47.82], [-8.85, 2.42, 47.92], [-8.84, 2.42, 45.16], [-8.84, 4.96, 45.16], [-8.84, 4.96, 42.59], [-8.84, 2.42, 42.59], [-8.84, 2.42, 40.01], [-8.84, 4.96, 40.01], [-8.84, 4.96, 37.44], [-8.84, 2.42, 37.44], [-8.84, 2.42, 34.87], [-8.84, 4.96, 34.87], [-8.86, 4.97, 32.21], [-8.83, 2.44, 32.07], [-8.81, 2.42, 29.6], [-8.82, 0.04, 29.88], [-14.08, 2.42, 50.41], [-14.07, 4.96, 50.29], [-14.08, 4.96, 47.82], [-14.08, 2.42, 47.92], [-14.08, 2.42, 45.16], [-14.08, 4.96, 45.16], [-14.08, 4.96, 42.59], [-14.08, 2.42, 42.59], [-14.08, 2.42, 40.01], [-14.08, 4.96, 40.01], [-14.08, 4.96, 37.44], [-14.08, 2.42, 37.44], [-14.08, 2.42, 34.87], [-14.08, 4.96, 34.87], [-14.07, 4.94, 32.22], [-14.06, 2.41, 32.21], [-14.09, 2.38, 29.68], [-14.21, 4.99, 29.89]], "relaxed_positions_A": [[-12.57, 0.17, 7.41], [-12.57, 1.96, 7.19], [-10.99, 2.53, 7.96], [-10.99, 4.42, 8.06], [-11.0, 1.89, 9.8], [-11.0, 0.01, 9.88], [-12.57, 4.5, 10.71], [-12.57, 2.53, 10.73], [-12.57, 0.0, 12.56], [-12.57, 1.96, 12.59], [-11.0, 2.54, 13.47], [-11.0, 4.43, 13.5], [-11.0, 1.89, 15.23], [-11.0, 0.0, 15.27], [-12.57, 4.51, 16.14], [-12.57, 2.55, 16.17], [-12.57, 0.0, 18.0], [-12.57, 1.96, 18.03], [-11.0, 2.54, 18.9], [-11.0, 4.43, 18.94], [-11.0, 1.89, 20.67], [-11.0, 0.0, 20.7], [-12.57, 4.51, 21.58], [-12.57, 2.55, 21.6], [-12.61, 5.08, 23.44], [-12.62, 1.96, 23.47], [-11.04, 2.54, 24.24], [-11.01, 4.41, 24.28], [-11.03, 1.84, 25.99], [-11.02, 5.05, 26.04], [-12.49, 4.51, 27.0], [-12.39, 2.61, 27.14], [-9.42, 0.17, 7.41], [-9.42, 1.96, 7.19], [-7.85, 2.53, 7.96], [-7.85, 4.42, 8.06], [-7.85, 1.89, 9.8], [-7.85, 0.01, 9.88], [-9.42, 4.5, 10.71], [-9.42, 2.53, 10.73], [-9.42, 0.0, 12.56], [-9.42, 1.96, 12.59], [-7.85, 2.54, 13.47], [-7.85, 4.43, 13.5], [-7.85, 1.89, 15.23], [-7.85, 0.0, 15.27], [-9.42, 4.51, 16.14], [-9.42, 2.55, 16.17], [-9.42, 0.0, 18.0], [-9.42, 1.96, 18.03], [-7.85, 2.54, 18.9], [-7.85, 4.43, 18.94], [-7.85, 1.89, 20.67], [-7.85, 0.0, 20.7], [-9.42, 4.51, 21.58], [-9.42, 2.55, 21.6], [-9.41, 5.08, 23.43], [-9.41, 1.96, 23.47], [-7.82, 2.55, 24.33], [-7.85, 4.44, 24.38], [-7.81, 1.88, 26.16], [-7.86, 5.06, 26.21], [-9.49, 4.45, 26.92], [-9.47, 2.66, 26.57], [-6.28, 0.17, 7.41], [-6.28, 1.96, 7.19], [-4.71, 2.53, 7.96], [-4.71, 4.42, 8.06], [-4.71, 1.89, 9.8], [-4.71, 0.01, 9.88], [-6.28, 4.5, 10.71], [-6.28, 2.53, 10.73], [-6.28, 0.0, 12.56], [-6.28, 1.96, 12.59], [-4.71, 2.54, 13.47], [-4.71, 4.43, 13.5], [-4.71, 1.89, 15.23], [-4.71, 0.0, 15.27], [-6.28, 4.51, 16.14], [-6.28, 2.55, 16.17], [-6.28, 0.0, 18.0], [-6.28, 1.96, 18.03], [-4.71, 2.54, 18.9], [-4.71, 4.43, 18.94], [-4.71, 1.89, 20.67], [-4.71, 0.0, 20.7], [-6.28, 4.51, 21.58], [-6.28, 2.55, 21.6], [-6.29, 5.07, 23.44], [-6.29, 1.95, 23.45], [-4.75, 2.55, 24.32], [-4.72, 4.44, 24.37], [-4.76, 1.88, 26.14], [-4.72, 5.06, 26.19], [-6.28, 4.52, 27.01], [-6.28, 2.62, 27.22], [-3.14, 0.17, 7.41], [-3.14, 1.96, 7.19], [-1.57, 2.53, 7.96], [-1.57, 4.42, 8.06], [-1.57, 1.89, 9.8], [-1.57, 0.01, 9.88], [-3.14, 4.5, 10.71], [-3.14, 2.53, 10.73], [-3.14, 0.0, 12.56], [-3.14, 1.96, 12.59], [-1.57, 2.54, 13.47], [-1.57, 4.43, 13.5], [-1.57, 1.89, 15.23], [-1.57, 0.0, 15.27], [-3.14, 4.51, 16.14], [-3.14, 2.55, 16.17], [-3.14, 0.0, 18.0], [-3.14, 1.96, 18.03], [-1.57, 2.54, 18.9], [-1.57, 4.43, 18.94], [-1.57, 1.89, 20.67], [-1.57, 0.0, 20.7], [-3.14, 4.51, 21.58], [-3.14, 2.55, 21.6], [-3.15, 5.08, 23.43], [-3.16, 1.96, 23.47], [-1.53, 2.54, 24.24], [-1.56, 4.42, 24.29], [-1.54, 1.84, 26.0], [-1.55, 5.05, 26.06], [-3.1, 4.45, 26.91], [-3.11, 2.67, 26.54], [-0.0, 0.17, 7.41], [-15.71, 1.96, 7.19], [-14.14, 2.53, 7.96], [-14.14, 4.42, 8.06], [-14.14, 1.89, 9.8], [-14.14, 0.01, 9.88], [-0.0, 4.5, 10.71], [-0.0, 2.53, 10.73], [0.0, 0.0, 12.56], [0.0, 1.96, 12.59], [-14.14, 2.54, 13.47], [-14.14, 4.43, 13.5], [-14.14, 1.89, 15.23], [-14.14, 0.0, 15.27], [0.0, 4.51, 16.14], [0.0, 2.55, 16.17], [0.0, 0.0, 18.0], [0.0, 1.96, 18.03], [-14.14, 2.54, 18.9], [-14.14, 4.43, 18.94], [-14.14, 1.89, 20.67], [-14.14, 0.0, 20.7], [0.0, 4.51, 21.58], [0.0, 2.55, 21.6], [-15.67, 5.08, 23.44], [-15.65, 1.96, 23.47], [-14.14, 2.56, 24.48], [-14.13, 4.46, 24.45], [-14.13, 1.92, 26.37], [-14.13, -0.01, 26.32], [-0.06, 4.5, 26.98], [-0.17, 2.6, 27.16], [-0.98, 5.0, 50.16], [-0.97, 2.45, 50.04], [-0.97, 2.45, 47.57], [-0.98, 5.0, 47.67], [-0.98, 5.0, 44.91], [-0.98, 2.45, 44.91], [-0.98, 2.45, 42.34], [-0.98, 5.0, 42.34], [-0.98, 5.0, 39.77], [-0.98, 2.45, 39.77], [-0.98, 2.45, 37.19], [-0.98, 5.0, 37.19], [-0.98, 5.0, 34.62], [-0.98, 2.45, 34.62], [-0.97, 2.45, 32.08], [-1.0, 4.93, 32.1], [-0.85, 4.98, 29.26], [-0.87, 2.37, 29.14], [-6.21, 5.0, 50.16], [-6.21, 2.45, 50.04], [-6.21, 2.45, 47.57], [-6.21, 5.0, 47.67], [-6.21, 5.0, 44.91], [-6.21, 2.45, 44.91], [-6.21, 2.45, 42.34], [-6.21, 5.0, 42.34], [-6.21, 5.0, 39.77], [-6.21, 2.45, 39.77], [-6.21, 2.45, 37.19], [-6.21, 5.0, 37.19], [-6.21, 5.0, 34.62], [-6.21, 2.45, 34.62], [-6.22, 2.47, 32.09], [-6.25, 4.92, 32.11], [-6.2, 5.03, 29.43], [-6.28, 2.42, 29.24], [-3.59, 2.45, 50.16], [-3.59, 5.0, 50.04], [-3.59, 5.0, 47.57], [-3.6, 2.46, 47.67], [-3.59, 2.45, 44.91], [-3.59, 5.0, 44.91], [-3.59, 5.0, 42.34], [-3.59, 2.45, 42.34], [-3.59, 2.45, 39.77], [-3.59, 5.0, 39.77], [-3.59, 5.0, 37.19], [-3.59, 2.45, 37.19], [-3.59, 2.45, 34.62], [-3.59, 5.0, 34.62], [-3.56, 4.99, 32.05], [-3.53, 2.48, 31.96], [-3.59, 2.44, 29.56], [-3.85, 0.14, 29.76], [-11.45, 5.0, 50.16], [-11.44, 2.45, 50.04], [-11.45, 2.45, 47.57], [-11.45, 5.0, 47.67], [-11.45, 5.0, 44.91], [-11.45, 2.45, 44.91], [-11.45, 2.45, 42.34], [-11.45, 5.0, 42.34], [-11.45, 5.0, 39.77], [-11.45, 2.45, 39.77], [-11.45, 2.45, 37.19], [-11.45, 5.0, 37.19], [-11.45, 5.0, 34.62], [-11.45, 2.45, 34.62], [-11.45, 2.45, 32.08], [-11.46, 4.93, 32.09], [-11.39, 4.98, 29.21], [-11.64, 2.36, 29.11], [-8.83, 2.45, 50.16], [-8.83, 5.0, 50.04], [-8.83, 5.0, 47.57], [-8.83, 2.46, 47.67], [-8.83, 2.45, 44.91], [-8.83, 5.0, 44.91], [-8.83, 5.0, 42.34], [-8.83, 2.45, 42.34], [-8.83, 2.45, 39.77], [-8.83, 5.0, 39.77], [-8.83, 5.0, 37.19], [-8.83, 2.45, 37.19], [-8.83, 2.45, 34.62], [-8.83, 5.0, 34.62], [-8.85, 4.99, 32.05], [-8.8, 2.48, 31.98], [-8.79, 2.45, 29.57], [-8.9, 0.15, 29.75], [-14.06, 2.45, 50.16], [-14.06, 5.0, 50.04], [-14.06, 5.0, 47.57], [-14.07, 2.46, 47.67], [-14.07, 2.45, 44.91], [-14.07, 5.0, 44.91], [-14.07, 5.0, 42.34], [-14.07, 2.45, 42.34], [-14.07, 2.45, 39.77], [-14.07, 5.0, 39.77], [-14.07, 5.0, 37.19], [-14.07, 2.45, 37.19], [-14.07, 2.45, 34.62], [-14.07, 5.0, 34.62], [-14.04, 4.97, 32.06], [-14.02, 2.44, 32.04], [-14.06, 2.4, 29.63], [-14.22, 5.09, 29.75]], "largest_force_eV_per_A": 0.043}, "run_times": ["structure search with the learned potential PET-MAD and D3 (268 atoms): 779 s on 16 vCPUs (AMD EPYC).", "r²SCAN+rVV10 potentials and edges of a bulk crystal in our DFT code, 2 runs (2 to 8 atoms): 5 to 6 s each on 16 vCPUs (AMD EPYC, Intel Xeon).", "HSE06 band edges of a bulk crystal in our DFT code (8 atoms): 7 s on 16 vCPUs (AMD EPYC).", "HSE06 band edges of a bulk crystal in our DFT code (2 atoms): 11 s on 16 vCPUs (Intel Xeon).", "r²SCAN+rVV10 relaxation of a slab in our DFT code, 3 runs (108 to 268 atoms): 113 to 2,405 s each on 16 vCPUs (AMD EPYC, Intel Xeon).", "r²SCAN+rVV10 single point of a slab in our DFT code, 3 runs (108 to 268 atoms): 33 to 480 s each on 16 vCPUs (Intel Xeon)."]}